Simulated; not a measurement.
{"formula": "Y3PO3", "space_group": "C2/m", "property": "infrared spectrum", "method": {"name": "r²SCAN, from the harmonic vibrations at Γ and the Born charges", "program": "dft", "known_error": "In our tests of r²SCAN on 200 measured infrared and Raman lines of 41 crystals, half of the frequencies were within 1.6% and nine in ten within 7%, soft ones worst, but no intensity was compared with a measurement."}, "notes": ["By symmetry, the optical modes are 14Ag + 7Bg, seen in Raman spectra alone; and 6Au + 12Bu, seen in infrared spectra alone.", "Only a few kinds of bond are examined in naming a mode's motion, so it may also stretch others.", "The lines are at their harmonic, transverse frequencies. Stability away from Γ wasn't calculated. Intensities are areas, averaged over directions and for a mole of the formula as it's written. A relative one has the largest as 100, and is null where symmetry forbids the line. Brackets give the direction of the field that is absorbed. Only the main shares of the kinetic energy are given.", "The remaining notes are on the crystal's structure and ground state.", "The gap in r²SCAN is typically 20 to 30% too narrow, by our tests."], "caution": "Some of these results are doubtful; see the notes after them.", "values": {"infrared_active_lines": 18, "strongest_line_cm-1": 370, "its_intensity_km_per_mol": 1036, "total_intensity_km_per_mol": 7573, "highest_polar_longitudinal_frequency_cm-1": 638, "lines": [{"frequency_cm-1": 56, "symmetry": "Ag", "relative_intensity": null, "raman_active": true, "kinetic_energy": "Y 89%"}, {"frequency_cm-1": 78, "symmetry": "Au (∥ b)", "relative_intensity": 1, "raman_active": false, "kinetic_energy": "Y 89%"}, {"frequency_cm-1": 84, "symmetry": "Bg", "relative_intensity": null, "raman_active": true, "kinetic_energy": "Y 79%"}, {"frequency_cm-1": 100, "symmetry": "Bu (⊥ b)", "relative_intensity": 4, "raman_active": false, "kinetic_energy": "Y 89%"}, {"frequency_cm-1": 124, "symmetry": "Au (∥ b)", "relative_intensity": 0, "raman_active": false, "kinetic_energy": "Y 95%"}, {"frequency_cm-1": 125, "symmetry": "Ag", "relative_intensity": null, "raman_active": true, "kinetic_energy": "Y 90%"}, {"frequency_cm-1": 127, "symmetry": "Bg", "relative_intensity": null, "raman_active": true, "kinetic_energy": "Y 63%, P 34%"}, {"frequency_cm-1": 136, "symmetry": "Bg", "relative_intensity": null, "raman_active": true, "kinetic_energy": "Y 82%, P 16%"}, {"frequency_cm-1": 140, "symmetry": "Ag", "relative_intensity": null, "raman_active": true, "kinetic_energy": "Y 81%, O 17%"}, {"frequency_cm-1": 145, "symmetry": "Au (∥ b)", "relative_intensity": 89, "raman_active": false, "kinetic_energy": "P 88%"}, {"frequency_cm-1": 149, "symmetry": "Bg", "relative_intensity": null, "raman_active": true, "kinetic_energy": "Y 62%, P 36%"}, {"frequency_cm-1": 154, "symmetry": "Bu (⊥ b)", "relative_intensity": 63, "raman_active": false, "kinetic_energy": "Y 50%, O 26%, P 24%"}, {"frequency_cm-1": 169, "symmetry": "Bu (⊥ b)", "relative_intensity": 11, "raman_active": false, "kinetic_energy": "Y 77%, O 17%"}, {"frequency_cm-1": 171, "symmetry": "Ag", "relative_intensity": null, "raman_active": true, "kinetic_energy": "Y 76%"}, {"frequency_cm-1": 188, "symmetry": "Bu (⊥ b)", "relative_intensity": 28, "raman_active": false, "kinetic_energy": "P 66%, Y 25%"}, {"frequency_cm-1": 199, "symmetry": "Ag", "relative_intensity": null, "raman_active": true, "kinetic_energy": "P 48%, Y 35%, O 18%"}, {"frequency_cm-1": 211, "symmetry": "Bu (⊥ b)", "relative_intensity": 18, "raman_active": false, "kinetic_energy": "Y 73%, O 26%"}, {"frequency_cm-1": 224, "symmetry": "Bu (⊥ b)", "relative_intensity": 40, "raman_active": false, "kinetic_energy": "P 69%, Y 23%"}, {"frequency_cm-1": 225, "symmetry": "Ag", "relative_intensity": null, "raman_active": true, "kinetic_energy": "P 60%, Y 22%, O 18%"}, {"frequency_cm-1": 241, "symmetry": "Ag", "relative_intensity": null, "raman_active": true, "kinetic_energy": "Y 85%"}, {"frequency_cm-1": 262, "symmetry": "Ag", "relative_intensity": null, "raman_active": true, "kinetic_energy": "Y 52%, P 43%"}, {"frequency_cm-1": 278, "symmetry": "Bu (⊥ b)", "relative_intensity": 24, "raman_active": false, "kinetic_energy": "O 52%, Y 44%"}, {"frequency_cm-1": 311, "symmetry": "Bu (⊥ b)", "relative_intensity": 41, "raman_active": false, "kinetic_energy": "O 57%, Y 43%", "motion": "stretches Y–O"}, {"frequency_cm-1": 328, "symmetry": "Ag", "relative_intensity": null, "raman_active": true, "kinetic_energy": "O 48%, Y 44%"}, {"frequency_cm-1": 367, "symmetry": "Ag", "relative_intensity": null, "raman_active": true, "kinetic_energy": "O 93%", "motion": "stretches Y–O"}, {"frequency_cm-1": 370, "symmetry": "Au (∥ b)", "relative_intensity": 100, "raman_active": false, "kinetic_energy": "O 88%", "motion": "stretches Y–O"}, {"frequency_cm-1": 397, "symmetry": "Au (∥ b)", "relative_intensity": 73, "raman_active": false, "kinetic_energy": "O 89%", "motion": "stretches Y–O"}, {"frequency_cm-1": 401, "symmetry": "Bg", "relative_intensity": null, "raman_active": true, "kinetic_energy": "O 96%", "motion": "stretches Y–O"}, {"frequency_cm-1": 402, "symmetry": "Ag", "relative_intensity": null, "raman_active": true, "kinetic_energy": "O 90%", "motion": "stretches Y–O"}, {"frequency_cm-1": 414, "symmetry": "Bg", "relative_intensity": null, "raman_active": true, "kinetic_energy": "O 92%", "motion": "stretches Y–O"}, {"frequency_cm-1": 424, "symmetry": "Bu (⊥ b)", "relative_intensity": 95, "raman_active": false, "kinetic_energy": "O 92%", "motion": "stretches Y–O"}, {"frequency_cm-1": 443, "symmetry": "Ag", "relative_intensity": null, "raman_active": true, "kinetic_energy": "O 96%", "motion": "stretches Y–O"}, {"frequency_cm-1": 445, "symmetry": "Au (∥ b)", "relative_intensity": 0, "raman_active": false, "kinetic_energy": "O 95%", "motion": "stretches Y–O"}, {"frequency_cm-1": 461, "symmetry": "Bu (⊥ b)", "relative_intensity": 65, "raman_active": false, "kinetic_energy": "O 86%", "motion": "stretches Y–O"}, {"frequency_cm-1": 520, "symmetry": "Bg", "relative_intensity": null, "raman_active": true, "kinetic_energy": "O 98%", "motion": "stretches Y–O"}, {"frequency_cm-1": 520, "symmetry": "Bu (⊥ b)", "relative_intensity": 41, "raman_active": false, "kinetic_energy": "O 96%", "motion": "stretches Y–O"}, {"frequency_cm-1": 529, "symmetry": "Ag", "relative_intensity": null, "raman_active": true, "kinetic_energy": "O 90%", "motion": "stretches Y–O"}, {"frequency_cm-1": 569, "symmetry": "Bu (⊥ b)", "relative_intensity": 37, "raman_active": false, "kinetic_energy": "O 93%", "motion": "stretches Y–O"}, {"frequency_cm-1": 580, "symmetry": "Ag", "relative_intensity": null, "raman_active": true, "kinetic_energy": "O 97%", "motion": "stretches Y–O"}]}, "structure": {"cell": {"a": 12.798, "b": 3.699, "c": 11.544, "beta": 118.67}, "sites": [["Y", "4i", 0.1129, 0, 0.4425], ["Y", "4i", 0.1256, 0, 0.8896], ["Y", "4i", 0.3299, 0, 0.785], ["P", "4i", 0.3815, 0, 0.316], ["O", "4i", 0.0675, 0, 0.201], ["O", "4i", 0.3104, 0, 0.5883], ["O", "4i", 0.3357, 0, 0.9853]], "relaxed_in": "r²SCAN", "starting_structure": "a guess, made by putting other elements into a known structure and scaling its cell"}, "ground_state": {"method": "r²SCAN", "program": "dft", "energy_above_hull_meV_per_atom": 99, "magnetic_order": "none"}, "notes_on_the_results": {"notes": ["The second strongest line, at 424 cm⁻¹, is 95% as strong as the strongest, so a small error could make them change places.", "The Born charges, as means over directions and each element's atoms, are 3.96 for Y, −3.10 for P and −2.93 for O. A line's dipole needn't follow from the mean Born charges, since their principal values run from 3.11 to 4.58 for Y, from −4.19 to −2.40 for P and from −4.22 to −1.93 for O."]}, "run_times": {"this_property": ["r²SCAN DFPT Γ-point phonons, permittivity and Born charges with their ground state (14 atoms, 80 k-points, 405-point k-mesh for the density and further k-points of its own for the field's response): 89 s on 16 vCPUs (AMD EPYC)."]}}